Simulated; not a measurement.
{"series": "Ordered monolayers: R–PO(OH)₂ → RPO₃H* + ½ H₂; bare Au(111); 2.29 molecules per nm²", "what_changes": "the tail", "about": "These values are gathered from the members' own records, and the series may have further members that aren't given here. A pair of members is compared in the methods that have both. The methods disagree on it if two put it in opposite orders, each by more than any stated margin, and it's otherwise too close to tell if one is within that margin. Signs are counted likewise. A percentage is null where the mean size is within the margin. Agreement between methods doesn't show that they're right.", "quantities": [{"quantity": "the energy of the equation, per molecule, in eV", "methods_and_checks": ["Plane-wave PAW DFT in VASP 6.6.1, at 0 K with no vibrations. rev-vdW-DF2 relaxed the structures, and r²SCAN+rVV10, optB88-vdW and BEEF-vdW are single points on those. These calculations missed our marks against measured monolayers, as their changes of work function are off by 69 to 87%, mostly too negative, and their energies are unchecked. A second, harder search of 55 random layers found a packing over 0.1 eV lower for 3 of them, by up to 0.3 eV (16%). It moved their changes of work function, which depend strongly on the packing, by about 0.14 eV (12%) on average, and by up to 1.6 eV."], "members": [{"member": "R = 1H,1H,2H,2H-perfluorohexyl", "rev-vdW-DF2": -0.8, "r²SCAN+rVV10": -1.05, "optB88-vdW": -1.14, "BEEF-vdW": -0.47}, {"member": "R = 1H,1H,2H,2H-perfluorodecyl", "rev-vdW-DF2": -1.0, "r²SCAN+rVV10": -1.29, "optB88-vdW": -1.52, "BEEF-vdW": -0.8}], "agreement": {"margin": 0.1, "all methods": {"on_each_member's_sign": {"agree": 2, "disagree": 0}, "on_each_pair's_order": {"agree": 1, "disagree": 0}}, "r²SCAN+rVV10 against rev-vdW-DF2": {"on_each_member's_sign": {"agree": 2, "disagree": 0}, "on_each_pair's_order": {"agree": 1, "disagree": 0}, "mean_difference": -0.27, "mean_absolute_difference_as_percent_of_the_mean_size": 30.0, "mean_absolute_difference_in_changes_between_members_as_percent_of_their_mean_size": 20.0}, "optB88-vdW against rev-vdW-DF2": {"on_each_member's_sign": {"agree": 2, "disagree": 0}, "on_each_pair's_order": {"agree": 1, "disagree": 0}, "mean_difference": -0.43, "mean_absolute_difference_as_percent_of_the_mean_size": 47.8, "mean_absolute_difference_in_changes_between_members_as_percent_of_their_mean_size": 90.0}, "BEEF-vdW against rev-vdW-DF2": {"on_each_member's_sign": {"agree": 2, "disagree": 0}, "on_each_pair's_order": {"agree": 1, "disagree": 0}, "mean_difference": 0.265, "mean_absolute_difference_as_percent_of_the_mean_size": 29.4, "mean_absolute_difference_in_changes_between_members_as_percent_of_their_mean_size": 65.0}}}, {"quantity": "the change of work function, in eV", "methods_and_checks": ["Plane-wave PAW DFT in VASP 6.6.1, at 0 K with no vibrations. rev-vdW-DF2 relaxed the structures, and r²SCAN+rVV10, optB88-vdW and BEEF-vdW are single points on those. These calculations missed our marks against measured monolayers, as their changes of work function are off by 69 to 87%, mostly too negative, and their energies are unchecked. A second, harder search of 55 random layers found a packing over 0.1 eV lower for 3 of them, by up to 0.3 eV (16%). It moved their changes of work function, which depend strongly on the packing, by about 0.14 eV (12%) on average, and by up to 1.6 eV."], "members": [{"member": "R = 1H,1H,2H,2H-perfluorohexyl", "rev-vdW-DF2": 0.65, "r²SCAN+rVV10": 0.76, "optB88-vdW": 0.73, "BEEF-vdW": 0.82}, {"member": "R = 1H,1H,2H,2H-perfluorodecyl", "rev-vdW-DF2": 0.68, "r²SCAN+rVV10": 0.78, "optB88-vdW": 0.71, "BEEF-vdW": 0.86}], "agreement": {"margin": 0.3, "all methods": {"on_each_member's_sign": {"agree": 2, "disagree": 0}, "on_each_pair's_order": {"agree": 0, "disagree": 0, "too_close_to_tell": 1}}, "r²SCAN+rVV10 against rev-vdW-DF2": {"on_each_member's_sign": {"agree": 2, "disagree": 0}, "on_each_pair's_order": {"agree": 0, "disagree": 0, "too_close_to_tell": 1}, "mean_difference": 0.105, "mean_absolute_difference_as_percent_of_the_mean_size": 15.8, "mean_absolute_difference_in_changes_between_members_as_percent_of_their_mean_size": null}, "optB88-vdW against rev-vdW-DF2": {"on_each_member's_sign": {"agree": 2, "disagree": 0}, "on_each_pair's_order": {"agree": 0, "disagree": 0, "too_close_to_tell": 1}, "mean_difference": 0.055, "mean_absolute_difference_as_percent_of_the_mean_size": 8.3, "mean_absolute_difference_in_changes_between_members_as_percent_of_their_mean_size": null}, "BEEF-vdW against rev-vdW-DF2": {"on_each_member's_sign": {"agree": 2, "disagree": 0}, "on_each_pair's_order": {"agree": 0, "disagree": 0, "too_close_to_tell": 1}, "mean_difference": 0.175, "mean_absolute_difference_as_percent_of_the_mean_size": 26.3, "mean_absolute_difference_in_changes_between_members_as_percent_of_their_mean_size": null}}}]}